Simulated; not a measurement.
{"material": "C2/m CuNbO₃(110) on F-43m TbNiSb(110)", "family": "junctions of semiconductors and insulators", "design": {"substrate": "TbNiSb", "film": "CuNbO3", "fit": 1}, "method": "One abrupt interface between two stoichiometric slabs in vacuum, at 0 K, with the film strained to the substrate. Indices are on the axes of each space group's standard setting. Each crystal was relaxed beforehand in r²SCAN+rVV10 in VASP. The learned potential PET-MAD ranked its faces and endings, and with D3 chose the arrangement, and but for magnetic metals and some other magnets set the film's thinning and inner displacements and each slab's far face, which DFT holds as they are. r²SCAN+rVV10 in our DFT code (PAW, 480 eV, dipole correction) relaxed up to 6 Å on each side of the interface, and the same atoms of each slab alone, for up to three pairs of endings. The values are those of the pair with the highest work of separation less the cost of its two cuts, which is the potential's less what the bare slabs gain in DFT. Band edges are those of the unstrained bulk crystals in HSE06, plus any spin–orbit shift from r²SCAN in VASP, lined up by the atoms' potentials in each slab's middle, and followed to the interface along any field there.", "check_against_measurements": {"summary": "The valence offsets were compared with published measurements on 103 pairs, whatever face was measured, and the conduction offsets on 40, many of them derived from measured gaps. They were 0.91 and 0.93 eV off (root mean square). Half of the valence offsets were within 0.38 eV, but 19 missed by over 1 eV, and the worst by 3.9 eV. Sorted afterwards, those with a face that is said to be made neutral by a partly filled plane, or with a warning of a field, did no better than predicting no change, and those with a gap of over 6 eV were about 1.2 eV off. The work and the dipole are unchecked. About a fifth of the library was added after this comparison: most of its magnets, ordered alloys and semimetals, every crystal of over 24 atoms, and those with Pr, Nd or a noble gas.", "properties": {"valence offset": {"bar": "missed, with a mean error in a change of 0.92 eV, against a bar of 0.35 and 1.76 for predicting no change", "least_change_taken_as_resolved": "0.95 eV"}, "conduction offset": {"bar": "missed, with a mean error in a change of 0.70 eV, against a bar of 0.35 and 1.42 for predicting no change", "least_change_taken_as_resolved": "0.95 eV"}}}, "known_limit": "Where our DFT code holds a lanthanide's 4f shell in the core, it uses pslibrary's PAW files with an added f projector. That projector was set by agreement with VASP, so a repeat in VASP isn't wholly independent.", "warnings": ["The 4f electrons of Tb are held in the core, as for a trivalent atom, by pslibrary's PAW files with an added f projector that was set by agreement with VASP.", "Nothing tests how far the two crystals would react in time, or whether this interface could be grown. Other faces, endings or oxygen contents can give very different values."], "substrate": {"formula": "TbNiSb", "space_group": "F-43m", "lattice_lengths_A": [6.316, 6.316, 6.316], "face": "(110)", "cells_in_the_ending": 1, "outer_planes_before_relaxing": "TbNiSb, TbNiSb at 2.2 Å", "on_the_relaxed_bare_face": "each element's outermost atom lies at a depth of 0.0 Å for Sb, 0.1 Å for Tb and 0.3 Å for Ni", "hse06_gap_eV": 0.45, "r2scan_rvv10_gap_without_spin_orbit_coupling_eV": 0.43, "spin_orbit_coupling_included": true, "bare_ionisation_energy_eV": 3.86, "bare_electron_affinity_eV": 3.41}, "film": {"formula": "CuNbO3", "space_group": "C2/m", "lattice_lengths_A": [9.458, 8.445, 6.685], "face": "(110)", "cells_in_the_ending": 1, "outer_planes_before_relaxing": "O, O at 0.9 Å, CuNbO at 1.4 Å, NbO at 1.7 Å", "on_the_relaxed_bare_face": "each element's outermost atom lies at a depth of 0.0 Å for O, 1.5 Å for Nb and 1.7 Å for Cu", "note": "The lattice lengths are the unstrained crystal's, and the bare levels the strained film's.", "hse06_gap_eV": 2.24, "r2scan_rvv10_gap_without_spin_orbit_coupling_eV": 1.28, "spin_orbit_coupling_included": true, "bare_ionisation_energy_eV": 7.06, "bare_electron_affinity_eV": 4.81}, "fit": "2 cells of CuNbO₃(110) on 3 of TbNiSb(110), with [1-10] along [001], in 84.6 Å² and 250 atoms; the film is strained by +1.3% and −1.4% in the plane and +0.1% along its normal", "values": {"valence_offset_eV": -1.75, "conduction_offset_eV": 0.04, "work_of_separation_J_per_m2": 1.39, "shortest_distance_across_A": 1.98, "interface_dipole_eV": 1.44, "alignment": "between types I and II, as the two conduction edges are nearly level"}, "standard_errors": {"work_of_separation_J_per_m2": 0.01, "valence_offset_eV": 0.05, "conduction_offset_eV": 0.05, "interface_dipole_eV": 0.15, "shortest_distance_across_A": 0.05}, "definitions": {"valence_offset_eV": "The film's valence edge less the substrate's.", "conduction_offset_eV": "The film's conduction edge less the substrate's.", "work_of_separation_J_per_m2": "The energy to part the interface into two relaxed slabs, with the film still strained.", "shortest_distance_across_A": "The shortest distance between an atom of the substrate and one of the film.", "interface_dipole_eV": "How far joining raises the film's levels against the substrate's, from where a common vacuum level puts them.", "standard_errors": "Rough allowances for tied endings, a field in a slab, charge in r²SCAN's bands or a semimetal's gap on the k-mesh. They aren't statistical, and leave out the method's own error."}, "search": ["the learned potential PET-MAD, with D3's dispersion, relaxed 32 placings of 2 pairs of endings, and has a work of separation of 1.51 J/m² for this one", "TbNiSb ends, before relaxing and in one cell of its face, in TbNiSb, TbNiSb at 2.2 Å", "CuNbO₃ ends, before relaxing and in one cell of its face, in O, O at 0.9 Å, CuNbO at 1.4 Å, NbO at 1.7 Å", "the potential has no spin, and was given Y in place of Tb"], "other_endings": ["in the same DFT with CuNbO₃ ending in O, CuO at 0.5 Å, CuNbO at 0.9 Å, NbO at 1.2 Å, which ranks 0.04 J/m² behind: valence offset −1.66 eV, conduction offset +0.13 eV, dipole +1.14 eV and work of separation 1.41 J/m², with a bare ionisation energy of 6.66 eV for CuNbO₃ and O–Ni nearest across (its joined cell's furthest atom, of Cu, moved 2.69 Å; less sure, for states deep in a bare slab's gap, a rearranged joined cell and the start of a reaction or of mixing)", "another pair of endings ties with the first, in this ranking or in the potential's alone, so its values could have come first"], "bonding": "shortest distance across 1.98 Å (O–Ni, the film's atom first); contacts within 1.17 times their covalent radii and 0.7 Å of both atoms' shortest: O–Ni 2.4 per nm² at 1.98–2.04 Å, O–Tb 5.9 per nm² at 2.24–2.45 Å, Cu–Sb 1.2 per nm² at 2.53 Å, Nb–Sb 2.4 per nm² at 3.02 Å", "structure": {"cell_A": [[0.0, 6.316, 0.0], [-13.398, 0.0, 0.0], [0.0, 0.0, 60.48]], "symbols": "Tb Ni Sb Tb Ni Sb Tb Ni Sb Tb Ni Sb Tb Ni Sb Tb Ni Sb Tb Ni Sb Tb Ni Sb Tb Ni Sb Tb Ni Sb Tb Ni Sb Tb Ni Sb Tb Ni Sb Tb Ni Sb Tb Ni Sb Tb Ni Sb Tb Ni Sb Tb Ni Sb Tb Ni Sb Tb Ni Sb Tb Ni Sb Tb Ni Sb Tb Ni Sb Tb Ni Sb Tb Ni Sb Tb Ni Sb Tb Ni Sb Tb Ni Sb Tb Ni Sb Tb Ni Sb O O O Nb Cu O Nb Cu O O O O Cu Nb O Cu Nb O O O O O O Nb Cu O Nb Cu O O O O Cu Nb O Cu Nb O O O O O O Nb Cu O Nb Cu O O O O Cu Nb O Cu Nb O O O O O O Nb Cu O Nb Cu O O O O Cu Nb O Cu Nb O O O O O O Nb Cu O Nb Cu O O O O Cu Nb O Cu Nb O O O O O O Nb Cu O Nb Cu O O O O Cu Nb O Cu Nb O O O O O O Nb Cu O Nb Cu O O O O Cu Nb O Cu Nb O O O O O O Nb Cu O Nb Cu O O O O Cu Nb O Cu Nb O O O", "substrate_atoms": 90, "positions_from_the_learned_potential_A": [[-6.7, 3.2, 7.04], [-8.94, 1.51, 7.23], [-6.7, 0.06, 6.98], [-8.93, 6.31, 9.28], [-6.7, 4.71, 9.28], [-8.93, 3.17, 9.26], [-6.7, 3.16, 11.51], [-8.93, 1.58, 11.51], [-6.7, 0.0, 11.51], [-8.93, 0.0, 13.74], [-6.7, 4.74, 13.74], [-8.93, 3.16, 13.74], [-6.7, 3.16, 15.98], [-8.93, 1.58, 15.98], [-6.7, 0.0, 15.98], [-8.93, 0.0, 18.21], [-6.7, 4.74, 18.21], [-8.93, 3.16, 18.21], [-6.7, 3.16, 20.44], [-8.93, 1.58, 20.44], [-6.7, 0.0, 20.44], [-8.96, 0.02, 22.71], [-6.72, 4.76, 22.63], [-8.96, 3.16, 22.67], [-6.71, 3.14, 24.81], [-8.93, 1.56, 25.02], [-6.72, 0.0, 24.88], [-8.67, 0.17, 27.53], [-6.67, 4.68, 26.92], [-8.9, 3.32, 27.11], [-2.24, 3.2, 7.04], [-4.47, 1.51, 7.23], [-2.23, 0.06, 6.98], [-4.47, 6.31, 9.28], [-2.23, 4.71, 9.28], [-4.47, 3.17, 9.26], [-2.23, 3.16, 11.51], [-4.47, 1.58, 11.51], [-2.23, 0.0, 11.51], [-4.47, 0.0, 13.74], [-2.23, 4.74, 13.74], [-4.47, 3.16, 13.74], [-2.23, 3.16, 15.98], [-4.47, 1.58, 15.98], [-2.23, 0.0, 15.98], [-4.47, 0.0, 18.21], [-2.23, 4.74, 18.21], [-4.47, 3.16, 18.21], [-2.23, 3.16, 20.44], [-4.47, 1.58, 20.44], [-2.23, 0.0, 20.44], [-4.47, 6.29, 22.64], [-2.21, 4.75, 22.63], [-4.47, 3.14, 22.63], [-2.23, 3.13, 24.82], [-4.47, 1.55, 24.84], [-2.24, 0.0, 24.86], [-4.43, 0.08, 27.12], [-2.27, 4.62, 26.87], [-4.49, 3.22, 26.99], [-11.17, 3.2, 7.04], [-0.0, 1.51, 7.23], [-11.16, 0.06, 6.98], [-13.4, 6.31, 9.28], [-11.17, 4.71, 9.28], [-0.0, 3.17, 9.26], [-11.16, 3.16, 11.51], [0.0, 1.58, 11.51], [-11.16, 0.0, 11.51], [0.0, 0.0, 13.74], [-11.16, 4.74, 13.74], [0.0, 3.16, 13.74], [-11.16, 3.16, 15.98], [0.0, 1.58, 15.98], [-11.16, 0.0, 15.98], [0.0, 0.0, 18.21], [-11.16, 4.74, 18.21], [0.0, 3.16, 18.21], [-11.16, 3.16, 20.44], [0.0, 1.58, 20.44], [-11.16, 0.0, 20.44], [-13.36, 6.31, 22.69], [-11.16, 4.74, 22.69], [-13.37, 3.15, 22.67], [-11.16, 3.21, 24.98], [-13.38, 1.57, 24.92], [-11.14, 0.05, 25.04], [-0.25, 0.14, 27.29], [-11.15, 4.87, 27.16], [-0.03, 3.24, 27.14], [-7.5, 5.71, 53.5], [-3.4, 2.5, 52.44], [-4.92, 5.02, 52.28], [-4.99, 3.08, 51.8], [-8.59, 3.26, 51.81], [-6.03, 1.53, 52.17], [-6.75, 6.01, 52.0], [-3.34, 5.74, 51.54], [-7.01, 4.0, 51.26], [-8.43, 0.17, 50.94], [-4.84, 3.19, 49.92], [-6.26, 5.88, 49.69], [-3.29, 4.04, 49.38], [-6.71, 3.98, 49.17], [-7.37, 2.2, 49.22], [-4.67, 0.24, 49.14], [-8.19, 0.51, 48.96], [-8.42, 4.75, 48.71], [-3.16, 0.99, 48.52], [-5.82, 4.03, 47.54], [-7.35, 0.4, 47.16], [-3.28, 3.35, 46.25], [-4.77, 5.97, 45.89], [-4.92, 3.95, 45.8], [-8.49, 4.12, 45.58], [-5.8, 2.23, 45.51], [-6.55, 0.53, 45.48], [-3.19, 0.31, 45.18], [-6.91, 4.82, 45.0], [-8.29, 1.04, 44.61], [-4.74, 4.11, 43.79], [-6.12, 0.33, 43.39], [-3.14, 4.84, 43.21], [-6.47, 4.62, 42.91], [-7.23, 2.92, 42.88], [-4.54, 1.03, 42.81], [-8.11, 1.2, 42.59], [-8.25, 5.49, 42.5], [-3.05, 1.79, 42.13], [-5.67, 4.74, 41.24], [-7.2, 1.11, 40.85], [-3.12, 4.06, 39.94], [-4.62, 0.36, 39.58], [-4.76, 4.65, 39.5], [-8.34, 4.83, 39.27], [-5.65, 2.94, 39.2], [-6.4, 1.24, 39.17], [-3.04, 1.02, 38.87], [-6.76, 5.53, 38.69], [-8.14, 1.75, 38.3], [-4.59, 4.82, 37.48], [-5.97, 1.03, 37.09], [-2.99, 5.55, 36.9], [-6.32, 5.33, 36.61], [-7.08, 3.63, 36.57], [-4.39, 1.74, 36.5], [-7.96, 1.91, 36.28], [-8.1, 6.2, 36.2], [-2.9, 2.5, 35.83], [-5.52, 5.45, 34.93], [-7.05, 1.82, 34.54], [-3.12, 4.84, 33.32], [-4.58, 1.1, 33.1], [-4.81, 5.41, 33.14], [-8.26, 5.57, 32.9], [-5.65, 3.71, 32.76], [-6.36, 1.99, 32.84], [-2.92, 1.65, 32.52], [-6.69, 6.27, 32.25], [-8.09, 2.43, 32.01], [-4.48, 5.7, 30.85], [-6.02, 1.84, 30.6], [-9.59, 0.08, 30.67], [-6.19, 6.21, 30.19], [-7.01, 4.44, 30.21], [-4.59, 2.3, 29.35], [-8.01, 2.86, 30.02], [-8.22, 0.8, 29.67], [-9.61, 3.65, 30.16], [-6.27, 6.1, 28.28], [-0.8, 5.71, 53.5], [-10.1, 2.5, 52.44], [-11.62, 5.02, 52.28], [-11.69, 3.08, 51.8], [-1.9, 3.26, 51.81], [-12.73, 1.53, 52.17], [-0.05, 6.01, 52.0], [-10.04, 5.74, 51.54], [-0.31, 4.0, 51.26], [-1.73, 0.17, 50.94], [-11.54, 3.19, 49.92], [-12.96, 5.88, 49.69], [-9.99, 4.04, 49.38], [-0.01, 3.98, 49.17], [-0.68, 2.2, 49.22], [-11.37, 0.24, 49.14], [-1.49, 0.51, 48.96], [-1.72, 4.75, 48.71], [-9.86, 0.99, 48.52], [-12.52, 4.03, 47.54], [-0.65, 0.4, 47.16], [-9.97, 3.35, 46.25], [-11.47, 5.97, 45.89], [-11.61, 3.95, 45.8], [-1.79, 4.12, 45.58], [-12.5, 2.23, 45.51], [-13.25, 0.53, 45.48], [-9.89, 0.31, 45.18], [-0.21, 4.82, 45.0], [-1.59, 1.04, 44.61], [-11.44, 4.11, 43.79], [-12.82, 0.33, 43.39], [-9.84, 4.84, 43.21], [-13.17, 4.62, 42.91], [-0.53, 2.92, 42.88], [-11.24, 1.03, 42.81], [-1.41, 1.2, 42.59], [-1.55, 5.49, 42.5], [-9.75, 1.79, 42.13], [-12.37, 4.74, 41.24], [-0.5, 1.11, 40.85], [-9.82, 4.06, 39.94], [-11.32, 0.36, 39.58], [-11.46, 4.65, 39.5], [-1.64, 4.83, 39.27], [-12.35, 2.94, 39.2], [-13.1, 1.24, 39.17], [-9.74, 1.02, 38.87], [-0.06, 5.53, 38.69], [-1.44, 1.75, 38.3], [-11.29, 4.82, 37.48], [-12.67, 1.03, 37.09], [-9.69, 5.55, 36.9], [-13.02, 5.33, 36.61], [-0.38, 3.63, 36.57], [-11.09, 1.74, 36.5], [-1.26, 1.91, 36.28], [-1.4, 6.2, 36.2], [-9.6, 2.5, 35.83], [-12.22, 5.45, 34.93], [-0.35, 1.82, 34.54], [-9.68, 4.78, 33.66], [-11.24, 1.04, 33.3], [-11.34, 5.31, 33.24], [-1.59, 5.57, 32.76], [-12.23, 3.62, 32.86], [-13.0, 1.9, 32.88], [-9.66, 1.72, 32.67], [-13.33, 6.22, 32.36], [-1.31, 2.33, 31.93], [-11.13, 5.54, 31.23], [-12.61, 1.72, 30.68], [-2.83, 6.27, 30.16], [-12.75, 6.02, 30.33], [-0.3, 4.38, 30.25], [-11.04, 2.59, 30.31], [-1.11, 2.66, 29.95], [-1.17, 0.59, 29.44], [-2.84, 3.01, 29.8], [-11.96, 5.91, 28.63]], "relaxed_positions_A": [[-6.7, 3.2, 7.04], [-8.94, 1.51, 7.23], [-6.7, 0.06, 6.98], [-8.93, 6.31, 9.28], [-6.7, 4.71, 9.28], [-8.93, 3.17, 9.26], [-6.7, 3.16, 11.51], [-8.93, 1.58, 11.51], [-6.7, 0.0, 11.51], [-8.93, 0.0, 13.74], [-6.7, 4.74, 13.74], [-8.93, 3.16, 13.74], [-6.7, 3.16, 15.98], [-8.93, 1.58, 15.98], [-6.7, 0.0, 15.98], [-8.93, 0.0, 18.21], [-6.7, 4.74, 18.21], [-8.93, 3.16, 18.21], [-6.7, 3.16, 20.44], [-8.93, 1.58, 20.44], [-6.7, 0.0, 20.44], [-8.96, 0.02, 22.71], [-6.73, 4.74, 22.64], [-8.96, 3.16, 22.67], [-6.71, 3.08, 24.82], [-8.93, 1.55, 25.01], [-6.73, -0.05, 24.87], [-8.62, 0.16, 27.53], [-6.66, 4.6, 26.91], [-8.91, 3.31, 27.13], [-2.24, 3.2, 7.04], [-4.47, 1.51, 7.23], [-2.23, 0.06, 6.98], [-4.47, 6.31, 9.28], [-2.23, 4.71, 9.28], [-4.47, 3.17, 9.26], [-2.23, 3.16, 11.51], [-4.47, 1.58, 11.51], [-2.23, 0.0, 11.51], [-4.47, 0.0, 13.74], [-2.23, 4.74, 13.74], [-4.47, 3.16, 13.74], [-2.23, 3.16, 15.98], [-4.47, 1.58, 15.98], [-2.23, 0.0, 15.98], [-4.47, 0.0, 18.21], [-2.23, 4.74, 18.21], [-4.47, 3.16, 18.21], [-2.23, 3.16, 20.44], [-4.47, 1.58, 20.44], [-2.23, 0.0, 20.44], [-4.48, 6.3, 22.65], [-2.22, 4.75, 22.64], [-4.47, 3.15, 22.64], [-2.24, 3.14, 24.84], [-4.47, 1.53, 24.86], [-2.23, 0.0, 24.86], [-4.46, 0.03, 27.09], [-2.27, 4.63, 26.87], [-4.47, 3.18, 27.02], [-11.17, 3.2, 7.04], [-0.0, 1.51, 7.23], [-11.16, 0.06, 6.98], [-13.4, 6.31, 9.28], [-11.17, 4.71, 9.28], [-0.0, 3.17, 9.26], [-11.16, 3.16, 11.51], [0.0, 1.58, 11.51], [-11.16, 0.0, 11.51], [0.0, 0.0, 13.74], [-11.16, 4.74, 13.74], [0.0, 3.16, 13.74], [-11.16, 3.16, 15.98], [0.0, 1.58, 15.98], [-11.16, 0.0, 15.98], [0.0, 0.0, 18.21], [-11.16, 4.74, 18.21], [0.0, 3.16, 18.21], [-11.16, 3.16, 20.44], [0.0, 1.58, 20.44], [-11.16, 0.0, 20.44], [-13.36, 6.32, 22.7], [-11.16, 4.73, 22.69], [-13.37, 3.16, 22.67], [-11.16, 3.19, 24.98], [-13.39, 1.57, 24.92], [-11.13, 0.03, 25.04], [-0.18, 0.11, 27.24], [-11.15, 4.87, 27.15], [-0.03, 3.22, 27.14], [-7.54, 5.73, 53.46], [-3.44, 2.52, 52.4], [-4.96, 5.04, 52.23], [-5.02, 3.1, 51.75], [-8.63, 3.28, 51.76], [-6.06, 1.55, 52.12], [-6.78, 6.03, 51.96], [-3.38, 5.76, 51.49], [-7.04, 4.03, 51.22], [-8.46, 0.2, 50.9], [-4.88, 3.22, 49.88], [-6.3, 5.9, 49.64], [-3.32, 4.06, 49.33], [-6.74, 4.0, 49.12], [-7.41, 2.23, 49.18], [-4.71, 0.26, 49.09], [-8.22, 0.53, 48.91], [-8.45, 4.77, 48.67], [-3.2, 1.01, 48.48], [-5.86, 4.05, 47.5], [-7.38, 0.42, 47.11], [-3.31, 3.37, 46.2], [-4.81, 5.99, 45.84], [-4.95, 3.97, 45.76], [-8.53, 4.14, 45.53], [-5.84, 2.25, 45.46], [-6.59, 0.55, 45.43], [-3.23, 0.33, 45.13], [-6.94, 4.84, 44.95], [-8.32, 1.06, 44.56], [-4.78, 4.13, 43.74], [-6.15, 0.35, 43.35], [-3.17, 4.86, 43.16], [-6.51, 4.64, 42.86], [-7.26, 2.94, 42.83], [-4.57, 1.05, 42.76], [-8.15, 1.23, 42.54], [-8.29, 5.52, 42.46], [-3.09, 1.81, 42.09], [-5.71, 4.76, 41.19], [-7.23, 1.13, 40.8], [-3.16, 4.08, 39.9], [-4.66, 0.38, 39.54], [-4.8, 4.68, 39.45], [-8.38, 4.85, 39.23], [-5.69, 2.96, 39.16], [-6.44, 1.26, 39.13], [-3.08, 1.04, 38.83], [-6.79, 5.55, 38.65], [-8.17, 1.77, 38.25], [-4.63, 4.84, 37.43], [-6.0, 1.06, 37.04], [-3.02, 5.57, 36.86], [-6.36, 5.35, 36.56], [-7.11, 3.65, 36.53], [-4.42, 1.76, 36.46], [-8.0, 1.93, 36.24], [-8.13, 6.22, 36.15], [-2.94, 2.52, 35.78], [-5.56, 5.47, 34.88], [-7.08, 1.84, 34.5], [-3.11, 4.89, 33.37], [-4.58, 1.13, 33.1], [-4.79, 5.42, 33.07], [-8.25, 5.59, 32.9], [-5.64, 3.73, 32.74], [-6.36, 2.0, 32.79], [-2.93, 1.64, 32.49], [-6.69, 6.28, 32.23], [-8.09, 2.41, 31.98], [-4.48, 5.71, 30.9], [-6.0, 1.87, 30.6], [-9.59, 0.05, 30.63], [-6.19, 6.23, 30.15], [-6.95, 4.45, 30.17], [-4.54, 2.23, 29.36], [-7.98, 2.88, 29.96], [-8.19, 0.79, 29.71], [-9.55, 3.71, 30.21], [-6.36, 6.1, 28.25], [-0.84, 5.73, 53.46], [-10.14, 2.52, 52.4], [-11.66, 5.04, 52.23], [-11.72, 3.1, 51.75], [-1.93, 3.28, 51.76], [-12.76, 1.55, 52.12], [-0.09, 6.03, 51.96], [-10.08, 5.76, 51.49], [-0.34, 4.03, 51.22], [-1.76, 0.2, 50.9], [-11.58, 3.22, 49.88], [-13.0, 5.9, 49.64], [-10.02, 4.06, 49.33], [-0.04, 4.0, 49.12], [-0.71, 2.23, 49.18], [-11.41, 0.26, 49.09], [-1.53, 0.53, 48.91], [-1.75, 4.77, 48.67], [-9.9, 1.01, 48.48], [-12.56, 4.05, 47.5], [-0.68, 0.42, 47.11], [-10.01, 3.37, 46.2], [-11.51, 5.99, 45.84], [-11.65, 3.97, 45.76], [-1.83, 4.14, 45.53], [-12.54, 2.25, 45.46], [-13.29, 0.55, 45.43], [-9.93, 0.33, 45.13], [-0.24, 4.84, 44.95], [-1.62, 1.06, 44.56], [-11.48, 4.13, 43.74], [-12.85, 0.35, 43.35], [-9.87, 4.86, 43.16], [-13.21, 4.64, 42.86], [-0.57, 2.94, 42.83], [-11.27, 1.05, 42.76], [-1.45, 1.23, 42.54], [-1.59, 5.52, 42.46], [-9.78, 1.81, 42.09], [-12.41, 4.76, 41.19], [-0.53, 1.13, 40.8], [-9.86, 4.08, 39.9], [-11.36, 0.38, 39.54], [-11.5, 4.68, 39.45], [-1.68, 4.85, 39.23], [-12.39, 2.96, 39.16], [-13.14, 1.26, 39.13], [-9.78, 1.04, 38.83], [-0.09, 5.55, 38.65], [-1.47, 1.77, 38.25], [-11.33, 4.84, 37.43], [-12.7, 1.06, 37.04], [-9.72, 5.57, 36.86], [-13.06, 5.35, 36.56], [-0.41, 3.65, 36.53], [-11.12, 1.76, 36.46], [-1.3, 1.93, 36.24], [-1.44, 6.22, 36.15], [-9.63, 2.52, 35.78], [-12.26, 5.47, 34.88], [-0.38, 1.84, 34.5], [-9.68, 4.81, 33.67], [-11.24, 1.06, 33.28], [-11.34, 5.33, 33.2], [-1.55, 5.57, 32.84], [-12.22, 3.63, 32.83], [-12.99, 1.91, 32.84], [-9.66, 1.71, 32.62], [-13.32, 6.22, 32.36], [-1.32, 2.27, 31.9], [-11.14, 5.58, 31.22], [-12.56, 1.75, 30.67], [-2.88, 6.31, 30.12], [-12.8, 6.06, 30.3], [-0.3, 4.38, 30.23], [-10.99, 2.64, 30.37], [-1.1, 2.68, 29.9], [-1.18, 0.59, 29.43], [-2.82, 3.07, 29.8], [-11.91, 5.87, 28.68]], "largest_force_eV_per_A": 0.047}, "run_times": ["structure search with the learned potential PET-MAD and D3 (250 atoms): 735 s on 16 vCPUs (Intel Xeon).", "r²SCAN+rVV10 potentials and edges of a bulk crystal in our DFT code, 2 runs (3 to 20 atoms): 6 to 20 s each on 16 vCPUs (AMD EPYC, Intel Xeon).", "HSE06 band edges of a bulk crystal in our DFT code (3 atoms): 18 s on 16 vCPUs (AMD EPYC).", "HSE06 band edges of a bulk crystal in our DFT code (20 atoms): 8 s on 60 vCPUs (AMD EPYC).", "r²SCAN+rVV10 relaxation of a slab in our DFT code, 5 runs (90 to 250 atoms): 426 to 7,216 s each on 16 vCPUs (Intel Xeon).", "r²SCAN+rVV10 single point of a slab in our DFT code, 5 runs (90 to 250 atoms): 219 to 1,700 s each on 16 vCPUs (Intel Xeon)."]}